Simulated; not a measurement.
{"material": "amorphous Ge₂₇Si₁₄Ga₇S₄₅.₂Se₆.₈", "family": "chalcogenide glasses", "design": {"Ge": 27, "As": 0, "Sb": 0, "Si": 14, "Ga": 7, "chalcogens": {"S": 87, "Se": 13}}, "nominal_atomic_percent": {"Ge": 27, "Si": 14, "Ga": 7, "S": 45.24, "Se": 6.76}, "method": "One small cell of this glass, which a learned potential quenched from the melt. r²SCAN-D3 in the DFT code relaxed the atoms without spin, in a cell whose volume the potential had set, and HSE06 was run on the result. A gap lies between a cell's highest filled and lowest empty levels at Γ. The gap without tail states leaves about four orbitals per hundred atoms out of each band. The formation energy is from the elements' crystals, with no correction. The quench is many orders of magnitude faster than any real melt's, and the glass has no hydrogen or pores, so a deposited film may be denser or lighter. This composition may crystallise or unmix when it is really melted. In tests r²SCAN-D3 lowered the potential's resting cells by 20 to 75 meV/atom, so the potential's structures are approximate.", "check_against_measurements": "None of these values has been checked against measurements.", "atoms_in_the_cell": {"Ga": 6, "Ge": 21, "S": 36, "Se": 6, "Si": 11}, "shows_crystalline_order": false, "formation_energy_ev_per_atom": -0.359, "r2scan_gap_ev": 0.855, "r2scan_gap_without_tail_states_ev": 1.712, "hse06_gap_ev": 1.199, "hse06_gap_without_tail_states_ev": 2.116, "relaxation": {"converged": true, "steps": 18, "energy_change_ev": -2.916, "largest_force_left_ev_per_angstrom": 0.038}, "structure_from_the_learned_potential": {"cubic_cell_side_angstrom": 12.767, "positions_angstrom": {"Ga": [[4.82, 0.281, 11.593], [2.679, 2.8, 6.132], [8.094, 7.241, 0.871], [5.505, 5.28, 12.609], [4.696, 0.652, 8.515], [3.213, 9.434, 5.185]], "Ge": [[10.378, 10.131, 9.094], [7.662, 4.514, 11.61], [9.353, 6.226, 10.361], [1.655, 5.824, 7.73], [1.254, 6.589, 10.144], [10.604, 0.181, 6.482], [9.942, 8.711, 1.353], [5.46, 10.413, 4.796], [11.61, 12.554, 0.868], [11.699, 7.213, 11.027], [12.569, 5.531, 5.984], [8.412, 0.933, 9.627], [8.675, 11.39, 10.562], [6.861, 11.071, 1.284], [6.678, 11.232, 6.844], [1.487, 9.644, 3.39], [7.845, 2.008, 11.777], [10.233, 10.67, 12.554], [5.149, 9.057, 0.026], [2.647, 3.002, 9.601], [6.722, 10.359, 9.255]], "S": [[2.124, 5.581, 2.924], [10.466, 8.971, 3.537], [1.49, 2.651, 1.665], [8.831, 4.969, 0.918], [11.114, 4.572, 7.508], [5.817, 7.1, 1.297], [8.707, 11.839, 2.645], [12.463, 8.794, 7.172], [5.35, 12.017, 2.97], [7.659, 3.921, 7.301], [11.693, 7.114, 0.659], [12.628, 0.658, 11.723], [7.0, 8.994, 3.92], [7.238, 2.683, 3.988], [6.572, 0.504, 0.231], [2.238, 10.838, 7.057], [1.951, 11.917, 3.346], [3.439, 4.358, 7.669], [3.356, 9.431, 1.656], [8.919, 5.708, 4.895], [3.807, 1.948, 4.369], [4.932, 2.195, 10.222], [2.153, 8.718, 9.94], [11.704, 9.596, 11.032], [0.551, 3.3, 5.167], [11.892, 11.962, 8.451], [11.385, 4.315, 2.763], [12.223, 11.902, 5.154], [4.922, 3.545, 1.637], [11.931, 4.099, 11.912], [5.372, 5.202, 4.831], [9.749, 1.537, 0.358], [10.341, 2.228, 9.652], [6.297, 0.684, 6.941], [2.961, 7.575, 6.774], [4.752, 11.49, 9.858]], "Se": [[3.095, 5.195, 12.118], [2.916, 0.038, 0.183], [8.82, 7.206, 8.192], [2.385, 1.108, 7.865], [9.031, 10.86, 6.181], [8.076, 8.026, 11.335]], "Si": [[0.692, 3.986, 3.1], [3.473, 11.538, 1.963], [5.237, 3.365, 3.793], [0.052, 10.89, 6.865], [1.714, 8.899, 7.902], [7.303, 4.387, 5.26], [2.872, 4.241, 1.421], [11.117, 2.099, 11.6], [11.004, 5.061, 0.805], [8.778, 10.189, 3.941], [9.224, 5.346, 6.974]]}}, "structure_relaxed_by_dft": {"cubic_cell_side_angstrom": 12.767, "positions_angstrom": {"Ga": [[4.865, 0.315, 11.654], [2.55, 2.854, 6.432], [8.097, 7.083, 0.88], [5.605, 4.943, 0.155], [4.736, 0.624, 8.547], [3.152, 9.038, 4.644]], "Ge": [[10.881, 10.172, 9.281], [7.668, 4.333, 11.562], [9.554, 6.509, 10.184], [1.553, 6.181, 7.72], [1.364, 7.308, 10.069], [10.498, 0.241, 6.605], [9.942, 8.591, 1.305], [5.458, 10.132, 4.817], [11.35, 12.579, 1.003], [11.676, 7.977, 10.017], [12.51, 5.721, 5.953], [8.532, 0.789, 9.592], [8.849, 11.174, 10.335], [6.738, 11.074, 1.378], [6.639, 11.132, 6.91], [1.395, 8.976, 2.814], [7.977, 1.744, 11.816], [10.145, 10.64, 12.521], [5.469, 8.677, 12.73], [2.503, 2.911, 9.906], [6.731, 9.964, 9.32]], "S": [[2.093, 5.509, 3.038], [10.533, 9.061, 3.492], [1.446, 2.516, 1.953], [8.831, 4.861, 0.943], [11.202, 4.942, 7.712], [5.882, 6.954, 1.532], [8.475, 11.829, 2.718], [12.747, 9.005, 6.433], [5.014, 11.698, 2.935], [7.847, 3.997, 7.484], [11.633, 7.145, 0.684], [12.563, 0.633, 11.861], [7.125, 8.853, 3.973], [7.265, 2.652, 4.21], [6.522, 0.532, 0.432], [2.413, 11.043, 6.334], [1.481, 11.363, 2.848], [3.106, 4.46, 7.982], [3.188, 9.165, 1.1], [8.96, 5.726, 4.948], [3.744, 2.009, 4.733], [4.846, 2.235, 10.275], [2.055, 9.487, 9.456], [12.042, 9.948, 11.378], [0.471, 3.399, 5.403], [12.095, 11.955, 8.183], [11.353, 4.304, 2.889], [12.08, 12.358, 4.945], [4.876, 3.383, 1.974], [12.039, 4.188, 12.07], [5.422, 5.183, 5.095], [9.79, 1.713, 0.58], [10.3, 2.345, 9.859], [6.074, 0.534, 6.784], [3.204, 7.671, 6.72], [4.969, 11.563, 9.935]], "Se": [[3.188, 4.98, 12.365], [2.882, 12.745, 0.094], [8.745, 7.514, 8.035], [2.339, 1.078, 8.097], [9.052, 10.823, 6.223], [7.616, 7.663, 11.36]], "Si": [[0.646, 3.947, 3.291], [3.216, 11.212, 1.704], [5.244, 3.321, 4.11], [0.2, 11.136, 6.366], [1.929, 9.226, 7.425], [7.402, 4.385, 5.449], [2.86, 4.081, 1.622], [11.191, 2.186, 11.753], [11.003, 5.12, 0.903], [8.805, 10.163, 4.001], [9.274, 5.573, 7.073]]}}, "run_times": ["a learned potential's quench at 0.5 K/ps in LAMMPS, 4 melts to a run, 4 runs (400 atoms): 7,467 to 8,390 s each on 4 vCPUs (AMD EPYC).", "a learned potential's quench of 6 small cells in LAMMPS (80 atoms): 246 s on 4 vCPUs (AMD EPYC).", "r²SCAN-D3 relaxation, 6 runs (77 to 82 atoms): 88 to 235 s each on 16 vCPUs (AMD EPYC, Intel Xeon).", "r²SCAN-D3 single point, 6 runs (77 to 82 atoms): 10 to 26 s each on 16 vCPUs (AMD EPYC, Intel Xeon).", "HSE06 single point, 6 runs (77 to 82 atoms): 24 to 37 s each on 16 vCPUs (AMD EPYC, Intel Xeon)."]}